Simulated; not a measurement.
{"formula": "Rb6PaO6", "space_group": "R-3", "property": "magnetic ground state among collinear orders", "method": {"name": "r²SCAN", "program": "dft", "known_error": "On oxides and halides that come out as metals without a U in our tests, it told rightly whether a magnet has a net moment or is an antiferromagnet in 25 of 44, and gave moments to 32 of 38 that have no magnetic order. Its competing phases and elements may have used any of our builds. Put on one zero, their energies agreed within 0.13 meV per atom in nine of ten, but about one magnetic run in fifty ended in another state."}, "notes": ["The moments are spins alone, and a site's is that within a sphere whose radius is about 0.4 of its atom's shortest bond.", "The values with spin–orbit coupling rest on a further run, with no atom moved and the spins started along c. All the others leave it out.", "Few compounds of Pa have been made, so a missing competing phase is likelier than usual.", "Without a U, r²SCAN can turn an insulating oxide or halide with moments into a metal.", "r²SCAN can give a metal moments that are too large, or that the real one lacks, and can choose the wrong order."], "caution": "Some of these results are doubtful; see the notes after them.", "structure": {"cell": {"a": 10.595, "c": 8.873}, "sites": [["Rb", "18f", 0.0459, 0.2553, 0.6651], ["Pa", "3a", 0, 0, 0], ["O", "18f", 0.0357, 0.1842, 0.1403]], "relaxed_in": "r²SCAN", "starting_structure": "a guess, made by putting other elements into another crystal's structure, and relaxing or resizing it with learned potentials"}, "values": {"magnetic_order": "ferromagnetic", "kind_of_order_is_decided_in_this_method": false, "net_moment_μB_per_formula_unit": 1.0, "magnetisation_T": 0.041, "site_moments_μB": {"Pa": 0.06, "O": 0.15}, "spin_polarisation_at_fermi_level_percent": -100, "whole_band_gap_of_the_insulating_spin_eV": 2.77, "with_spin_orbit": {"net_spin_moment_μB_per_formula_unit": 0.97}, "without_it_on_the_same_k_points": {"net_spin_moment_μB_per_formula_unit": 1.0}, "list_of_orders": [{"order": "parallel spins", "energy_meV_per_magnetic_atom": 0}, {"order": "no moments", "energy_meV_per_magnetic_atom": 12.4}]}, "ground_state": {"method": "r²SCAN", "program": "dft", "energy_above_hull_meV_per_atom": 18}, "notes_on_the_results": {"notes": ["By their coarse meshes of k-points, the list's energies can be several meV off.", "The polarisation is averaged over about 0.1 eV, and is negative since it favours the minority spin.", "The magnetic order is undecided, since a rougher run with opposed spins, which are slight within the atomic spheres, ended near or below parallel spins and wasn't followed up. The values are for the lowest of the other states.", "No state is clearly lower than this one, of those found from seven collinear starts. The list's distances and energies, per O, are from rougher runs with fewer k-points, on the structure relaxed from parallel spins. With the full k-points, and relaxed only where that promised a gain, the best other state lies 12.4 meV per O higher. One rougher run, whose opposed spins are slight within the atomic spheres, ended 2.2 meV per O above parallel spins, and isn't counted among the other states. So parallel spins may lead by less or not at all.", "The ground state's Fermi level lies about 0.1 eV below a gap of about 2.4 eV, with 1 hole between them for every 13 atoms. It is a half-metal, with its gap in the majority spin.", "Spin–orbit coupling takes the ground state's density of states at the Fermi level from 0.76 to 0.48 per eV per atom. So large a change may come from a sharp peak, and is then unreliable."]}}